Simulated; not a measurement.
{"material": "amorphous Si₇₇Y₁₄Ta₉ oxide", "family": "silicate, aluminate and oxynitride glasses", "design": {"Al": 0, "Mg": 0, "Sr": 0, "La": 0, "Y": 14, "Sc": 0, "Ta": 9, "Ti": 0, "nitrogen": 0}, "nominal_atomic_percent": {"Si": 25.88, "Y": 4.71, "Ta": 3.02, "O": 66.39}, "method": "One small cell of this glass, which a learned potential quenched from the melt. r²SCAN in the DFT code relaxed the atoms without spin, in a cell whose volume the potential had set, and HSE06 was run on the result. A gap lies between a cell's highest filled and lowest empty levels at Γ, so tail and defect states count. The formation energy is from the elements' crystals and O₂ and N₂ molecules, with no correction. The quench is many orders of magnitude faster than any real melt's, and the glass has no hydrogen or pores, so a deposited film may be denser or lighter. This composition may crystallise or unmix when it is really melted.", "check_against_measurements": "None of these values has been checked against measurements.", "atoms_in_the_cell": {"O": 53, "Si": 21, "Ta": 2, "Y": 4}, "shows_crystalline_order": false, "formation_energy_ev_per_atom": -3.024, "r2scan_gap_ev": 4.114, "hse06_gap_ev": 5.315, "relaxation": {"converged": true, "steps": 11, "energy_change_ev": -0.171, "largest_force_left_ev_per_angstrom": 0.036}, "structure_from_the_learned_potential": {"cubic_cell_side_angstrom": 10.638, "positions_angstrom": {"O": [[4.084, 10.402, 6.417], [9.518, 6.463, 5.218], [8.7, 0.887, 10.601], [6.127, 1.895, 9.395], [3.963, 7.473, 0.678], [7.928, 0.266, 3.043], [5.791, 7.682, 9.077], [10.289, 0.671, 8.279], [2.141, 8.465, 2.216], [1.272, 7.599, 4.872], [6.853, 5.587, 1.29], [2.142, 1.321, 7.295], [0.845, 9.756, 6.758], [10.191, 9.006, 10.284], [5.852, 10.316, 4.556], [4.673, 5.147, 6.102], [1.919, 10.271, 9.345], [0.172, 2.266, 10.24], [4.166, 2.099, 2.801], [8.528, 8.734, 4.392], [8.743, 6.829, 10.521], [4.258, 2.475, 6.09], [0.68, 5.183, 3.953], [8.603, 2.54, 8.517], [7.9, 0.865, 5.688], [2.473, 5.877, 8.916], [6.642, 9.855, 9.655], [0.273, 4.573, 9.147], [1.91, 3.206, 3.05], [7.084, 4.25, 9.769], [8.771, 6.781, 2.608], [6.4, 3.542, 7.3], [4.948, 10.183, 0.95], [10.176, 0.0, 4.603], [6.537, 9.35, 6.974], [6.007, 3.182, 1.398], [2.395, 3.698, 10.409], [4.164, 7.036, 3.247], [8.433, 8.382, 8.338], [6.88, 8.111, 1.297], [4.648, 4.978, 10.508], [3.94, 3.849, 8.259], [6.504, 2.241, 3.815], [2.351, 5.734, 1.968], [0.001, 7.048, 8.596], [4.877, 7.974, 5.544], [5.19, 4.559, 3.549], [7.002, 6.547, 4.539], [0.932, 5.58, 6.659], [0.332, 4.324, 1.287], [10.283, 9.477, 2.407], [2.594, 1.064, 4.68], [1.908, 0.605, 2.345]], "Si": [[5.427, 3.088, 2.971], [9.548, 7.824, 9.492], [3.081, 7.184, 2.041], [4.832, 3.748, 6.936], [7.89, 6.817, 1.25], [5.316, 9.491, 5.86], [7.029, 0.815, 4.364], [9.219, 9.97, 3.465], [0.945, 5.786, 8.281], [9.546, 1.587, 9.457], [0.515, 6.238, 5.199], [1.312, 4.638, 2.576], [0.769, 3.743, 10.454], [6.11, 4.504, 0.378], [6.83, 8.778, 8.467], [8.487, 7.102, 4.176], [1.248, 0.1, 7.984], [3.385, 4.644, 9.531], [3.294, 1.177, 6.176], [7.042, 2.997, 8.702], [2.624, 1.777, 3.151]], "Ta": [[5.162, 6.247, 4.63], [5.422, 8.589, 0.212]], "Y": [[6.653, 0.925, 0.551], [1.141, 9.89, 0.72], [9.264, 10.115, 6.55], [1.43, 9.581, 4.119]]}}, "structure_relaxed_by_dft": {"cubic_cell_side_angstrom": 10.638, "positions_angstrom": {"O": [[4.083, 10.372, 6.415], [9.483, 6.453, 5.224], [8.654, 0.966, 10.524], [6.134, 1.904, 9.284], [4.011, 7.412, 0.764], [7.955, 0.281, 3.064], [5.836, 7.638, 9.095], [10.3, 0.707, 8.274], [2.128, 8.454, 2.199], [1.236, 7.565, 4.87], [6.802, 5.64, 1.234], [2.195, 1.32, 7.329], [0.857, 9.784, 6.768], [10.134, 9.063, 10.291], [5.885, 10.357, 4.593], [4.618, 5.133, 6.083], [1.888, 10.298, 9.378], [0.143, 2.319, 10.215], [4.189, 2.072, 2.799], [8.462, 8.673, 4.301], [8.767, 6.819, 10.498], [4.315, 2.442, 6.1], [0.637, 5.145, 3.983], [8.618, 2.612, 8.448], [7.914, 0.909, 5.711], [2.474, 5.875, 8.889], [6.653, 9.798, 9.712], [0.226, 4.671, 9.205], [1.951, 3.215, 3.081], [7.086, 4.242, 9.755], [8.811, 6.684, 2.58], [6.406, 3.607, 7.263], [4.962, 10.102, 0.932], [10.139, 10.532, 4.638], [6.545, 9.408, 7.028], [6.004, 3.189, 1.374], [2.362, 3.713, 10.387], [4.081, 7.025, 3.335], [8.445, 8.391, 8.326], [6.971, 8.142, 1.353], [4.625, 4.947, 10.482], [3.932, 3.816, 8.249], [6.527, 2.265, 3.809], [2.316, 5.726, 2.004], [0.058, 7.141, 8.6], [4.992, 7.97, 5.556], [5.172, 4.554, 3.544], [6.996, 6.462, 4.464], [0.895, 5.584, 6.678], [0.321, 4.302, 1.324], [10.279, 9.464, 2.408], [2.608, 1.066, 4.702], [1.911, 0.612, 2.361]], "Si": [[5.435, 3.09, 2.955], [9.556, 7.859, 9.496], [3.059, 7.162, 2.074], [4.83, 3.746, 6.926], [7.922, 6.804, 1.231], [5.361, 9.51, 5.876], [7.071, 0.843, 4.376], [9.198, 9.927, 3.457], [0.932, 5.825, 8.291], [9.534, 1.656, 9.406], [0.476, 6.216, 5.21], [1.293, 4.615, 2.612], [0.741, 3.786, 10.466], [6.095, 4.505, 0.346], [6.841, 8.761, 8.491], [8.474, 7.05, 4.131], [1.264, 0.116, 7.996], [3.364, 4.636, 9.507], [3.319, 1.168, 6.192], [7.057, 3.032, 8.645], [2.641, 1.767, 3.171]], "Ta": [[5.156, 6.23, 4.639], [5.476, 8.51, 0.257]], "Y": [[6.619, 0.937, 0.434], [1.123, 9.901, 0.736], [9.273, 10.141, 6.59], [1.417, 9.559, 4.15]]}}, "run_times": ["a learned potential's quench at 7 K/ps in LAMMPS, 4 melts to a run, 4 runs (399 to 401 atoms): 3,135 to 3,572 s each on 4 vCPUs (AMD EPYC).", "a learned potential's quench of 6 small cells in LAMMPS (80 atoms): 226 s on 4 vCPUs (AMD EPYC).", "r²SCAN relaxation, 6 runs (78 to 81 atoms): 29 to 68 s each on 16 vCPUs (AMD EPYC, Intel Xeon).", "r²SCAN single point, 6 runs (78 to 81 atoms): 5 to 13 s each on 16 vCPUs (AMD EPYC, Intel Xeon).", "HSE06 single point, 6 runs (78 to 81 atoms): 12 to 39 s each on 16 vCPUs (AMD EPYC, Intel Xeon)."]}